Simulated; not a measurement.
{"material": "Pm-3n W(111) on P-3m1 SbTe(0001)", "family": "metals on semiconductors and insulators", "design": {"substrate": "SbTe", "film": "W Pm-3n", "fit": 1}, "method": "Our DFT code. r²SCAN+rVV10 with PAW at 480 eV and a dipole correction, on two stoichiometric slabs that meet at one interface, in vacuum. A metal's slab is about 12 Å thick, and another's about 18 to 22 Å, or less in the densest crystals. The learned potential PET-MAD, with D3, thins the strained film, relaxes each slab's far face, and searches the placings of a few stored endings. It moves a magnetic metal, and some other magnets, only as a whole, and those thin as a usual metal does. For up to three pairs of endings, DFT then relaxes up to 6 Å on each side of the interface, with the rest of the film rigid, and the same atoms of each slab alone. The values are those of the pair with the highest work of separation less the cost of its two cuts, which is the potential's less what the bare slabs gain in DFT. Band edges are the unstrained bulk crystals' in HSE06, plus spin–orbit shifts from r²SCAN in VASP where an element is as heavy as Cu (in a magnet, only with Se, Br, Te or I). They are lined up by the atoms' potentials in each slab's middle, and followed to the interface along any field there. Where a metal's carriers enter r²SCAN's own bands, they are read just behind the relaxed atoms. The crystals were relaxed once beforehand in VASP's r²SCAN+rVV10, and PET-MAD ranked their faces.", "check_against_measurements": {"summary": "The barriers were compared with published measurements on 249 pairs, whatever face was measured and with a pair's two barriers related by its measured gap, and were 0.45 eV off for electrons and 0.53 for holes (root mean square), with the largest misses on wide gaps. Their differences between two substrates under one metal beat predicting none, though for electrons only narrowly without the gaps of over 5 eV, but those between two metals on one substrate didn't: they were 0.44 eV off against 0.38, though 70% of those measured at 0.2 eV or more had the right sign. The works were compared with those of 62 pairs, mostly from liquid drops on ceramics or glass and then raised by 28% (the median by which the solid metals' calculated surface energies exceed their liquids' measured surface tensions), and were 0.76 J/m² too high on average, most of all on nitrides, SiC and diamond, and their differences were worse than predicting none (1.04 against 0.54 J/m²). The dipole is unchecked. Where two metals' barriers were calculated to differ by 0.65 eV or more, the measured difference was typically a third of that, so a ranking of metals is the calculation's, and may not hold in real contacts. The 25 electron barriers that were calculated at 0.6 eV or less, with 1.5 eV or more for holes, were 0.5 eV too low on average. About a fifth of the library was added after this comparison: most of its magnets, ordered alloys and semimetals, every crystal of over 24 atoms, and those with Pr, Nd or a noble gas. Eleven electron barriers with those metals, seven of them Cr's, were then 0.77 eV off, or 0.43 without Cr on BN, which was 2.2 eV too low. Three more were stopped unfinished.", "properties": {"electron barrier": {"bar": "missed, with an error in a change of substrate of 0.63 eV, against a bar of 0.40 and 1.31 for predicting no change", "least_change_taken_as_resolved": "0.65 eV"}, "hole barrier": {"bar": "missed, with an error in a change of substrate of 0.80 eV, against a bar of 0.40 and 1.71 for predicting no change", "least_change_taken_as_resolved": "0.8 eV"}}, "failed": {"a barrier's change between two metals on one substrate": "an error of 0.44 eV, against a bar of 0.40 and 0.38 for predicting no change", "work of separation": "an error in a change of 1.04 J/m², against a bar of 0.45 and 0.54 for predicting no change"}}, "known_limit": "Against measurements of liquid metals on crystals with a gap, this method's works of separation did worse than predicting no change. They are those of ideal, clean faces, and can be many times the measured ones, above all on diamond, SiC and nitrides.", "no_result": "The band edges of bulk SbTe couldn't be calculated, so no DFT was run on the interface. The electrons did not reach self-consistency.", "run_times": ["structure search with the learned potential PET-MAD and D3 (68 atoms): 162 s on 16 vCPUs (AMD EPYC).", "r²SCAN+rVV10 potentials and edges of a bulk crystal in our DFT code (12 atoms): 6 s on 16 vCPUs (AMD EPYC).", "HSE06 band edges of a bulk crystal in our DFT code (12 atoms): 38 s on 16 vCPUs (AMD EPYC).", "a step, with no result: 763 s on 16 vCPUs (AMD EPYC)."]}